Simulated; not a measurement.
{"property": "nucleation of a metal on a surface: a small cluster, flat against heaped", "metal": "Ag", "atoms": 6, "substrate": "monolayer MoS₂", "series": ["Ag clusters on monolayer MoS₂, by the number of atoms", "Clusters of 6 atoms on monolayer MoS₂, by the metal", "Clusters of 6 Ag atoms, by the substrate"], "slab": "It's one free-standing layer. Its cell has 48 atoms.", "method": "Plane-wave PAW DFT, with a dipole correction, a 2×2 k-mesh and 0.03 eV of Gaussian smearing, from which the energies are extrapolated to none. r²SCAN+rVV10 (cutoff 450 eV) chose the structures. PBEsol (420 eV) and rev-vdW-DF2 (420 eV) relaxed those again wherever they give a value, with no wider search. Each of these has its own lattice constant. HSE06+D3(BJ) (420 eV) gives single points on r²SCAN+rVV10's structures. In the DFT code each final energy had a search for lower electronic states with collinear spins, which doesn't try every magnetic order. There is no spin–orbit, zero-point or thermal term, and no vibrations were calculated. The free atom is in each method's lowest state, which needn't be the real atom's.", "search": "The learned potentials PET-MAD-S v1.6.0 and PET-OMat-S v1.0.0 (with D3) and a third one relaxed 522 random, grown and altered starts, and any that split or came within 4.3 Å of its periodic image was dropped. r²SCAN+rVV10 at 450 eV on a 1×1 k-mesh shifted off Γ began to relax 16 of their low structures, and went on with 7, of which 4 had the full settings. A potential also chose some of the relaxations' steps, but every structure here ends on DFT's own forces (at most 0.06 eV/Å, or 0.08 in the other relaxed methods).", "definitions": "A cluster is heaped if an atom sits on top of others, or stands over 1.2 Å above one and clearly further from the slab, so an upright one counts. Any other is called flat, and can be tilted, puckered or even three-dimensional. Either may be a saddle. One under which a bond of the slab has parted counts apart, as reacted. Reactions, alloying and defects weren't searched for. But for their difference, the energies are of the lower of flat and heaped, and a positive binding is a gain.", "known_errors": "This method missed our own marks against measurements. In r²SCAN+rVV10, dimers' binding on metals had a median error of 47% (0.09 eV; always guessing the measured median gives 34%), too strong in 6 of 14, with the right sign in 10 of 11 changes over 0.1 eV. Lone atoms' binding, nearly all on metals, had a median error of 26% (0.53 eV; always guessing the measured median gives 15%), too strong in 21 of 26, with the right sign in 48 of 62 changes over 0.1 eV. Whether the flat cluster of six is the lower gave the observed wetting in 50 of 59 pairs, and wrongly said 'wets' in 9 and 'does not wet' in 0, while guessing that metals alone are wetted gets 50. No nitride, silica or passivated face was among these. A search of twice the effort from another seed, on 25 random pairs of this sort, ended over 0.1 eV lower for 8 of 129 structures and as much higher for 1 (by at most 1.2 eV, or 11% of that one's binding against free atoms). It found 6 forms that the first hadn't, and missed 3. With a denser mesh (and a metal one layer thicker) or a wider sheet, the binding per atom of 12 clusters of four against free atoms moved by at most 0.09 eV (2%). Heaped less flat moved by at most 0.11 eV (10% of its mean size), but for one case whose new search missed the lowest heap, by 2.0 eV.", "doubts": ["Some of these results are doubtful; see the notes after them."], "note": "Its flat form's atoms differ in height by 1.1 Å, so that form isn't a level layer.", "energies_eV": {"heaped less flat, for the whole cluster (positive if flat is lower)": {"r²SCAN+rVV10": -0.32, "PBEsol": -0.33, "rev-vdW-DF2": -0.21, "HSE06+D3(BJ)": -0.29}, "binding per atom, against lone adatoms": {"r²SCAN+rVV10": 1.11, "PBEsol": 1.12, "rev-vdW-DF2": 1.04, "HSE06+D3(BJ)": 1.02}, "binding of the last atom, against a lone adatom": {"r²SCAN+rVV10": 1.95, "PBEsol": 1.96, "rev-vdW-DF2": 1.79}, "energy per atom over the bulk metal": {"r²SCAN+rVV10": 1.19, "PBEsol": 1.14, "rev-vdW-DF2": 1.02}, "binding per atom, against free atoms": {"r²SCAN+rVV10": 1.98, "PBEsol": 1.94, "rev-vdW-DF2": 1.75, "HSE06+D3(BJ)": 1.87}, "binding against two clusters, of 4 and 2 atoms": {"r²SCAN+rVV10": 2.22, "PBEsol": 2.16, "rev-vdW-DF2": 1.92, "HSE06+D3(BJ)": 2.01}, "binding against two clusters, of 3 and 3 atoms": {"r²SCAN+rVV10": 2.35, "PBEsol": 2.31, "rev-vdW-DF2": 2.11}}, "agreement_on_the_sign": {"heaped less flat, for the whole cluster (positive if flat is lower)": "all 4 DFT methods agree", "binding per atom, against lone adatoms": "all 4 DFT methods agree"}, "structures_in_r²SCAN+rVV10": {"surface_cell_ang": [[12.69, 0.0], [6.34, 10.99]], "flat": {"shape": "three-dimensional", "raised_atoms": 0, "distances_between_neighbours_ang": [2.67, 2.67, 2.68, 2.68, 2.69, 2.69, 2.73, 2.73, 2.74], "each_atom's_nearest_in_the_slab_ang": ["S 3.47", "S 2.57", "S 2.64", "S 3.48", "S 2.52", "S 2.56"], "heights_over_the_clean_slab's_highest_atom_but_H_ang": [3.47, 2.42, 2.58, 3.48, 2.39, 2.41], "largest_move_of_a_slab_atom_but_H_ang": 0.02, "bader_charge_e": 0.43, "atoms'_Hirshfeld_moments_muB": [0.0, 0.0, 0.0, 0.0, 0.0, 0.0], "moment_of_the_cell_muB": 0.0, "highest_filled_and_lowest_empty_level_on_the_mesh_from_the_vacuum_eV": [-4.78, -4.11], "binding_within_the_cluster_lifted_off_and_frozen_eV": 9.18, "binding_of_that_frozen_cluster_to_the_slab_eV": 2.36, "distance_to_its_periodic_image_ang": 7.3, "atoms_from_its_middle_ang": ["Ag -0.06 -1.54 0.68", "Ag -2.51 -1.66 -0.37", "Ag -1.28 0.73 -0.21", "Ag 1.30 0.83 0.69", "Ag 2.38 -1.36 -0.40", "Ag 0.17 3.00 -0.38"], "nearest_slab_atoms_ang": ["S 3.02 -1.73 -2.81", "S -0.16 3.79 -2.80", "S -3.35 -1.73 -2.80", "S -1.76 1.03 -2.79", "S 1.43 1.02 -2.78", "S -0.16 -1.73 -2.78"]}, "heaped": {"shape": "three-dimensional", "raised_atoms": 1, "distances_between_neighbours_ang": [2.7, 2.7, 2.7, 2.7, 2.71, 2.73, 2.73, 2.74, 2.78, 2.78], "each_atom's_nearest_in_the_slab_ang": ["S 2.62", "S 3.78", "S 2.62", "S 2.56", "S 2.88, S 2.90, S 2.98", "S 2.56"], "heights_over_the_clean_slab's_highest_atom_but_H_ang": [2.45, 3.79, 2.45, 2.5, 2.29, 2.5], "largest_move_of_a_slab_atom_but_H_ang": 0.03, "bader_charge_e": 0.54, "atoms'_Hirshfeld_moments_muB": [0.0, 0.0, 0.0, 0.0, 0.0, 0.0], "moment_of_the_cell_muB": 0.0, "highest_filled_and_lowest_empty_level_on_the_mesh_from_the_vacuum_eV": [-4.78, -4.03], "binding_within_the_cluster_lifted_off_and_frozen_eV": 9.28, "binding_of_that_frozen_cluster_to_the_slab_eV": 2.59, "distance_to_its_periodic_image_ang": 8.2, "atoms_from_its_middle_ang": ["Ag -1.73 -1.61 -0.21", "Ag -0.04 0.03 1.13", "Ag 0.52 2.31 -0.21", "Ag 0.95 -2.12 -0.17", "Ag -2.01 1.15 -0.37", "Ag 2.31 0.25 -0.17"], "nearest_slab_atoms_ang": ["S 1.27 -2.56 -2.67", "S 2.86 0.19 -2.67", "S -1.93 -2.54 -2.65", "S 1.24 2.95 -2.65", "S -3.50 0.20 -2.65", "S -1.92 2.94 -2.65", "S -0.32 0.19 -2.64"]}}, "states_in_HSE06+D3(BJ)": {"flat": {"moment_of_the_cell_muB": 0.0, "highest_filled_and_lowest_empty_level_on_the_mesh_from_the_vacuum_eV": [-4.77, -3.95]}, "heaped": {"moment_of_the_cell_muB": 0.0, "highest_filled_and_lowest_empty_level_on_the_mesh_from_the_vacuum_eV": [-4.77, -3.86]}, "clean slab": {"band_edges_from_the_vacuum_on_a_3x3_mesh_through_Gamma_eV": [-6.38, -4.23]}, "D3's_part_of_heaped_less_flat_which_can_jump_with_coordination_eV": -0.17}, "beyond_DFT": "RPA single points on r²SCAN+rVV10's structures put the heaped cluster -0.24 eV from the flat one. They take PBEsol's orbitals without spin, a cutoff of 570 eV, a screening cutoff of 300 eV and the same k-mesh, and their convergence in those wasn't tested.", "lone_adatom": {"binding_against_the_free_atom_eV": {"r²SCAN+rVV10": 0.86, "PBEsol": 0.82, "rev-vdW-DF2": 0.71, "HSE06+D3(BJ)": 0.85}, "in_r²SCAN+rVV10": {"each_atom's_nearest_in_the_slab_ang": ["S 2.70, S 2.70, S 2.70"], "heights_over_the_clean_slab's_highest_atom_but_H_ang": [2.01], "largest_move_of_a_slab_atom_but_H_ang": 0.02, "bader_charge_e": 0.29, "atoms'_Hirshfeld_moments_muB": [0.4], "moment_of_the_cell_muB": 1.0, "highest_filled_and_lowest_empty_level_on_the_mesh_from_the_vacuum_eV": [-4.38, -4.04]}}, "free_atom's_unpaired_electrons": {"r²SCAN+rVV10": 1.0, "PBEsol": 1.0, "rev-vdW-DF2": 1.0, "HSE06+D3(BJ)": 1.0}, "bulk_metal_cohesive_energy_eV": {"r²SCAN+rVV10": 3.17, "PBEsol": 3.09, "rev-vdW-DF2": 2.77}, "clean_slab_in_r²SCAN+rVV10": {"band_edges_from_the_vacuum_on_a_3x3_mesh_through_Gamma_eV": [-6.16, -4.39]}, "other_runs": "Those of the lone adatom, the clean slab and the other references are in this pair's record of two atoms, and each smaller cluster's in its own.", "notes_on_the_results": {"doubts": ["The program questioned the state or energy of the flat cluster of 5 in r²SCAN+rVV10 (unconfirmed_state) and the heaped cluster of 5 in r²SCAN+rVV10 (unconfirmed_state)."]}, "run_times": ["relaxations with a learned potential, and not DFT, 5 runs (54 atoms): 1 to 29 s each on one shared H100.", "search for a cluster's structures on the learned potential PET-MAD-S v1.6.0 (54 atoms): 215 s on 8 vCPUs (Intel Xeon).", "search for a cluster's structures on the learned potential PET-OMat-S v1.0.0 (54 atoms): 314 s on 8 vCPUs (AMD EPYC).", "r²SCAN+rVV10 points of a first look at a cluster, in the DFT code, 7 runs (54 atoms): 65 to 229 s each on 8 vCPUs (AMD EPYC, Intel Xeon).", "r²SCAN+rVV10 points of a first look at a cluster (first steps chosen on PET-MAD-S v1.6.0, corrected to them), in the DFT code, 3 runs (54 atoms): 77 to 115 s each on 8 vCPUs (AMD EPYC, Intel Xeon).", "r²SCAN+rVV10 points of a first look at a cluster (first steps chosen on PET-OMat-S v1.0.0, corrected to them), in the DFT code, 6 runs (54 atoms): 73 to 133 s each on 8 vCPUs (AMD EPYC, Intel Xeon).", "r²SCAN+rVV10 points that relax a cluster, in the DFT code (54 atoms): 16 s on 8 vCPUs (AMD EPYC).", "r²SCAN+rVV10 points that relax a cluster (first steps chosen on PET-OMat-S v1.0.0, corrected to them), in the DFT code, 4 runs (54 atoms): 28 to 102 s each on 8 vCPUs (AMD EPYC, Intel Xeon).", "r²SCAN+rVV10 points that relax a cluster, with the search for lower states, in the DFT code, 2 runs (54 atoms): 190 to 216 s each on 16 vCPUs (AMD EPYC, Intel Xeon).", "r²SCAN+rVV10 points that relax a cluster, with the search for lower states (first steps chosen on PET-OMat-S v1.0.0, corrected to them), in the DFT code, 2 runs (54 atoms): 243 to 503 s each on 16 vCPUs (Intel Xeon).", "PBEsol points that relax a cluster, with the search for lower states, in the DFT code (54 atoms): 74 s on 16 vCPUs (AMD EPYC).", "rev-vdW-DF2 points that relax a cluster, with the search for lower states, in the DFT code (54 atoms): 93 s on 16 vCPUs (AMD EPYC).", "HSE06+D3(BJ) single point of a cluster on its slab, with the search for lower states, in the DFT code, 2 runs (54 atoms): 29 to 31 s each on one H200.", "r²SCAN+rVV10 single points of a cluster lifted off its slab, with the search for lower states, in the DFT code, 2 runs (6 atoms): 36 to 55 s each on 8 vCPUs (Intel Xeon).", "PBEsol points that relax a cluster, with the search for lower states (first steps chosen on PET-OMat-S v1.0.0, corrected to them), in the DFT code (54 atoms): 91 s on 16 vCPUs (Intel Xeon).", "rev-vdW-DF2 points that relax a cluster, with the search for lower states (first steps chosen on PET-OMat-S v1.0.0, corrected to them), in the DFT code (54 atoms): 255 s on 16 vCPUs (Intel Xeon).", "RPA single points on PBEsol's orbitals in the DFT code (54 atoms): 735 s on one H200."]}